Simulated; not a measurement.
{"title": "O dissolved in Ni₃Si, between its sites and at its vacancies", "series": ["Light impurities in Ni₃Si, at Ni vacancies", "Light impurities in Ni₃Si, at Si vacancies", "Light impurities in Ni₃Si, between the sites", "O in silicides, at vacancies", "O in silicides, between the sites"], "method": "Plane-wave PAW DFT in VASP 6.6.1, in a neutral periodic cell of the ideal crystal, of fixed size, with no spin–orbit coupling. The supercells have no spin, though PBEsol tested the guest's main structures for a moment. The learned potentials PET-MAD-S 1.6 and PET-OMAD-S 1.0 proposed structures and shaped the optimiser's steps, and give none of the values. r²SCAN relaxed them with quicker settings: a coarse 2×2×2 k-mesh, a smearing of 0.2 eV, a cutoff of 400 eV, and softer PAW datasets, some with fewer semicore shells. Those also gave the guest's force constants, by central differences with the host held still. Its final energies are single points at 500 eV, with the recommended or harder datasets, on a 6×6×6 mesh in the coarse mesh's density (Harris's energy), extrapolated from a smearing of 0.1 eV to none. For those each structure was given any symmetry that it had within 0.1 Å, and stretched to those datasets' lattice, which was relaxed at 800 eV. r²SCAN+rVV10, PBEsol and RPBE gave single points at those structures on the coarse mesh, stretched to each one's own lattice (for r²SCAN+rVV10 only to first order, by the pressure), and take r²SCAN's correction for the mesh and its force constants. Each relaxed its own gases and elements.", "search": "Each potential relaxed the guest from starts all over the crystal and within 2.8 Å of each vacancy, and shook the lowest forms. Forms with a neighbour of another element in the vacancy, and the guest at that neighbour's site, were also sought. r²SCAN screened the unlike low ones by single points, and relaxed the likeliest. A lower form can be missed, and the guest meets no other defect or guest. Twenty random cases were searched again, harder and from another seed but with the same potentials. They gave no lower interstitial, and one trap that was 0.04 eV lower. ", "definitions": "A solution energy is that of putting one guest atom in the crystal, in the lowest form found, and is positive where that costs energy. It's static unless it has the zero-point energies, of the guest and the gas alone. At a vacancy the guest may take the empty site or lie beside it, and the removed atom joins its own pure element (face-centred cubic Ni; diamond-cubic Si), so those energies are lower in a crystal that is poor in that element, and the sites are not for one equilibrium. A binding energy is that gained when an interstitial guest meets a vacancy that is already there. A solubility is the guests per host atom in equilibrium with 1 bar of each named gas, for an ideal gas and guests that don't meet. Above about −2 it only says how far the guest's activity must fall for the solution to be dilute, and any compound that the guest forms with the host would cap it. Values at a temperature count the guest's own harmonic vibrations and its equivalent places, but not the host's vibrations, expansion, melting or changes of phase, which can be worth a decade or two. A relaxation volume is the defect's swelling of the crystal at a fixed shape: the rise in the cell's pressure times its volume, over the bulk modulus for an even scaling of the perfect crystal. A free crystal's can differ much where the crystal is anisotropic or its atoms shift under pressure, and a small one even in sign. The strain energy is roughly what the even swelling would release, and hasn't been taken off.", "known_errors": "We found no sound measurement for this sort of guest and host, so these values are unchecked. In tests, a still finer mesh moved solution and binding energies by up to 0.07 eV (6%) in eight cases, harder datasets at 600 eV by up to 0.04 eV (1%) in six, and a self-consistent density moved five solution energies by up to 0.03 eV (1%). Seventeen metals' vacancies were within 3% of a second program's. The fine mesh's own correction can be 0.6 eV (20 to 60%), so the other methods, which borrow it, aren't wholly independent. The cell's size wasn't tested. Relaxation volumes come from the coarse mesh, and were up to 12% off for five interstitials, and probably about 20% for copper's vacancy, though one doubtful test gave 50%.", "host": {"name": "Ni₃Si", "structure": "Cu₃Au type", "space_group": "Pm-3m (221)", "r²SCAN lattice constants, Å": [3.466, 3.466, 3.466], "r²SCAN bulk modulus, under a uniform stretch with no relaxation, GPa": 239, "supercell": "108 sites, about 10 Å or more from their images", "formation energy, eV per atom": {"r²SCAN": -0.44, "r²SCAN+rVV10": -0.46, "PBEsol": -0.53, "RPBE": -0.43}, "r²SCAN mean Bader charges, e": {"Ni": -0.16, "Si": 0.47}}, "forms": {"as an interstitial": {"solution energy, eV": {"from O₂ gas": {"static": {"r²SCAN": 1.0, "r²SCAN+rVV10": 0.94, "PBEsol": 1.07, "RPBE": 1.27}, "with zero-point energies": {"r²SCAN": 1.06, "r²SCAN+rVV10": 1.01, "PBEsol": 1.14, "RPBE": 1.34}}, "from H₂O, leaving H₂": {"static": {"r²SCAN": 3.48, "r²SCAN+rVV10": 3.43, "RPBE": 3.64}, "with zero-point energies": {"r²SCAN": 3.29, "r²SCAN+rVV10": 3.24, "PBEsol": 3.52, "RPBE": 3.46}}}, "log₁₀ of the solubility in this form": {"under O₂": {"100 °C": {"r²SCAN": -18.6, "r²SCAN+rVV10": -17.9, "PBEsol": -19.7, "RPBE": -22.4}, "400 °C": {"r²SCAN": -12.4, "r²SCAN+rVV10": -12.0, "PBEsol": -13.0, "RPBE": -14.5}, "800 °C": {"r²SCAN": -9.5, "r²SCAN+rVV10": -9.3, "PBEsol": -9.9, "RPBE": -10.8}}, "under H₂O and H₂": {"100 °C": {"r²SCAN": -46.9, "r²SCAN+rVV10": -46.2, "PBEsol": -50.0, "RPBE": -49.1}, "400 °C": {"r²SCAN": -27.0, "r²SCAN+rVV10": -26.6, "PBEsol": -28.7, "RPBE": -28.2}, "800 °C": {"r²SCAN": -17.6, "r²SCAN+rVV10": -17.3, "PBEsol": -18.7, "RPBE": -18.3}}}, "r²SCAN's lowest form": {"form": "The guest lies 1.37 Å from the nearest site, which is one of Si.", "guest's nearest atoms' distances, Å": {"Si": [1.65], "Ni": [1.82, 1.82, 1.82]}, "guest's Bader charge, e": -1.3, "guest's Bader volume, Å³": 8.0, "quanta of the guest's vibrations, meV": [71, 71, 85], "relaxation volume, Å³": 11.9, "strain energy of the fixed cell, eV": 0.09, "atoms around the guest (x y z from it, Å)": "Si -0.95 -0.95 0.95; Ni 1.12 -0.91 -1.12; Ni -0.91 1.12 -1.12; Ni 1.12 1.12 0.91; Ni -2.54 -0.78 -0.97; Ni -0.78 -2.54 -0.97; Ni -2.54 0.97 0.78; Ni 0.97 -2.54 0.78; Ni 0.97 -0.78 2.54; Ni -0.78 0.97 2.54; Si -0.82 -0.82 -2.72; Si 2.72 -0.82 0.82; Si -0.82 2.72 0.82; Ni 0.95 0.95 -2.70; Ni 2.70 0.95 -0.95; Ni 0.95 2.70 -0.95"}}, "at the Ni vacancy": {"lone vacancy's formation energy, eV": {"r²SCAN+rVV10": 1.67, "PBEsol": 1.72, "RPBE": 1.45}, "solution energy, with the making of the vacancy, eV": {"from O₂ gas": {"static": {"r²SCAN": 1.13, "r²SCAN+rVV10": 1.11, "PBEsol": 1.27, "RPBE": 1.34}, "with zero-point energies": {"r²SCAN": 1.16, "r²SCAN+rVV10": 1.14, "PBEsol": 1.3, "RPBE": 1.37}}, "from H₂O, leaving H₂": {"static": {"r²SCAN": 3.62, "r²SCAN+rVV10": 3.6, "PBEsol": 3.91, "RPBE": 3.7}, "with zero-point energies": {"r²SCAN": 3.39, "r²SCAN+rVV10": 3.37, "PBEsol": 3.69, "RPBE": 3.49}}}, "binding energy, eV": {"static": {"r²SCAN": 1.45, "r²SCAN+rVV10": 1.5, "PBEsol": 1.52, "RPBE": 1.39}, "with zero-point energies": {"r²SCAN": 1.48, "r²SCAN+rVV10": 1.54, "PBEsol": 1.56, "RPBE": 1.42}}, "log₁₀ of the vacancies per host atom that would trap half of the guests": {"100 °C": {"r²SCAN": -20.9, "r²SCAN+rVV10": -21.6, "PBEsol": -21.8, "RPBE": -20.0}, "400 °C": {"r²SCAN": -12.0, "r²SCAN+rVV10": -12.4, "PBEsol": -12.6, "RPBE": -11.6}, "800 °C": {"r²SCAN": -8.0, "r²SCAN+rVV10": -8.2, "PBEsol": -8.3, "RPBE": -7.7}}, "in r²SCAN": {"form": "The guest lies 1.06 Å from the nearest site, which is one of Ni. Site with no atom of its own within 0.7 Å: Ni (1.1 Å from the guest).", "guest's nearest atoms' distances, Å": {"Si": [1.68], "Ni": [1.93, 1.93]}, "guest's Bader charge, e": -1.3, "guest's Bader volume, Å³": 9.6, "quanta of the guest's vibrations, meV": [35, 48, 71], "relaxation volume, Å³": 3.2, "strain energy of the fixed cell, eV": 0.01, "atoms around the guest (x y z from it, Å)": "Si 1.17 -1.17 0.35; Ni -0.81 -1.04 -1.41; Ni 1.04 0.81 -1.41; Ni -0.76 -1.02 2.06; Ni 1.02 0.76 2.06; Si -2.53 -1.07 0.34; Si 1.07 2.53 0.34; Ni 2.78 0.74 0.32; Ni -0.74 -2.78 0.32; Ni -2.47 0.73 -1.37; Ni -0.73 2.47 -1.37; Ni -2.44 0.71 1.98; Ni -0.71 2.44 1.98; Ni 2.75 -1.02 -1.41; Ni 1.02 -2.75 -1.41; Ni -0.72 0.72 -3.13; Si 1.01 -1.01 -3.13; Si -2.45 2.45 0.32"}}, "at the Si vacancy": {"lone vacancy's formation energy, eV": {"r²SCAN+rVV10": 3.87, "PBEsol": 4.1, "RPBE": 3.37}, "solution energy, with the making of the vacancy, eV": {"from O₂ gas": {"static": {"r²SCAN+rVV10": 3.31, "PBEsol": 3.59, "RPBE": 3.36}, "with zero-point energies": {"r²SCAN": 3.29, "r²SCAN+rVV10": 3.32, "PBEsol": 3.61, "RPBE": 3.38}}, "from H₂O, leaving H₂": {"static": {"r²SCAN": 5.76, "r²SCAN+rVV10": 5.8, "PBEsol": 6.23, "RPBE": 5.73}, "with zero-point energies": {"r²SCAN": 5.52, "r²SCAN+rVV10": 5.56, "PBEsol": 6.0, "RPBE": 5.5}}}, "binding energy, eV": {"static": {"r²SCAN+rVV10": 1.51, "RPBE": 1.28}, "with zero-point energies": {"r²SCAN": 1.48, "r²SCAN+rVV10": 1.55, "PBEsol": 1.62, "RPBE": 1.32}}, "log₁₀ of the vacancies per host atom that would trap half of the guests": {"100 °C": {"r²SCAN": -20.7, "r²SCAN+rVV10": -21.7, "PBEsol": -22.7, "RPBE": -18.6}, "400 °C": {"r²SCAN": -12.0, "r²SCAN+rVV10": -12.5, "PBEsol": -13.0, "RPBE": -10.8}, "800 °C": {"r²SCAN": -7.9, "r²SCAN+rVV10": -8.3, "PBEsol": -8.6, "RPBE": -7.2}}, "in r²SCAN": {"form": "The guest lies 0.89 Å from the nearest site, which is one of Si. Site with no atom of its own within 0.7 Å: Si (0.9 Å from the guest).", "guest's nearest atoms' distances, Å": {"Ni": [1.92, 1.92, 1.92, 1.92]}, "guest's Bader charge, e": -0.94, "guest's Bader volume, Å³": 9.0, "quanta of the guest's vibrations, meV": [41, 46, 46], "relaxation volume, Å³": 2.4, "strain energy of the fixed cell, eV": 0.0, "atoms around the guest (x y z from it, Å)": "Ni 1.74 0.00 0.81; Ni -1.74 0.00 0.81; Ni 0.00 1.74 0.81; Ni 0.00 -1.74 0.81; Ni 1.79 1.79 -0.91; Ni -1.79 1.79 -0.91; Ni 1.79 -1.79 -0.91; Ni -1.79 -1.79 -0.91; Si 0.00 0.00 2.75; Ni 1.76 0.00 -2.64; Ni -1.76 0.00 -2.64; Ni 0.00 1.76 -2.64; Ni 0.00 -1.76 -2.64"}}}, "run_times": ["a perfect crystal, relaxed in r²SCAN in VASP, 4 runs (1 to 4 atoms): 64 to 166 s each on 32 vCPUs (AMD EPYC, Intel Xeon).", "a perfect crystal, relaxed in PBEsol in VASP, 3 runs (1 to 4 atoms): 35 to 103 s each on 32 vCPUs (AMD EPYC, Intel Xeon).", "a perfect crystal, relaxed in RPBE in VASP, 3 runs (1 to 4 atoms): 33 to 78 s each on 32 vCPUs (AMD EPYC, Intel Xeon).", "a perfect crystal, relaxed in r²SCAN+rVV10 in VASP, 3 runs (1 to 4 atoms): 77 to 178 s each on 32 vCPUs (AMD EPYC, Intel Xeon).", "a reference gas, relaxed in r²SCAN in VASP, with its vibrations, 3 runs (2 to 3 atoms): 197 to 478 s each on 16 vCPUs (AMD EPYC).", "a reference gas, relaxed in PBEsol in VASP, with its vibrations, 3 runs (2 to 3 atoms): 195 to 297 s each on 16 vCPUs (AMD EPYC, Intel Xeon).", "a reference gas, relaxed in RPBE in VASP, with its vibrations, 3 runs (2 to 3 atoms): 90 to 297 s each on 16 vCPUs (AMD EPYC, Intel Xeon).", "a reference gas, relaxed in r²SCAN+rVV10 in VASP, with its vibrations, 3 runs (2 to 3 atoms): 550 to 1,077 s each on 16 vCPUs (AMD EPYC).", "single points in r²SCAN and r²SCAN+rVV10 in VASP, with Bader charges by critic2, and r²SCAN's levels on the fine mesh, 7 runs (107 to 109 atoms): 1,628 to 6,524 s each on 32 vCPUs (AMD EPYC, Intel Xeon).", "a PBEsol single point in VASP, on the coarse mesh, 7 runs (107 to 109 atoms): 536 to 1,120 s each on 16 vCPUs (AMD EPYC, Intel Xeon).", "a RPBE single point in VASP, on the coarse mesh, 7 runs (107 to 109 atoms): 456 to 1,388 s each on 16 vCPUs (AMD EPYC, Intel Xeon).", "a search for forms and paths with the learned potential PET-MAD-S 1.6, which only proposes structures (109 atoms): 3,737 s on 8 vCPUs (Intel Xeon).", "a search for forms and paths with the learned potential PET-OMAD-S 1.0, which only proposes structures (109 atoms): 767 s on 8 vCPUs (Intel Xeon).", "the choice of the next runs, with any further paths from the learned potential PET-MAD-S 1.6, 3 runs: 3 s each on 4 vCPUs (AMD EPYC).", "a r²SCAN single point in VASP, to screen a proposed structure, 22 runs (107 to 109 atoms): 506 to 2,043 s each on 16 vCPUs (AMD EPYC, Intel Xeon).", "a r²SCAN relaxation in VASP, with the guest's force constants, 5 runs (108 to 109 atoms): 1,294 to 4,007 s each on 32 vCPUs (AMD EPYC, Intel Xeon).", "a r²SCAN search for a saddle in VASP, with the guest's force constants and a descent to its ends (109 atoms): 3,002 s on 32 vCPUs (AMD EPYC).", "PBEsol single points in VASP, with and without spin, 4 runs (108 to 109 atoms): 1,661 to 2,128 s each on 16 vCPUs (AMD EPYC).", "a search for single sites' forms with the learned potential PET-MAD-S 1.6, which only proposes structures, 2 runs (107 atoms): 235 to 257 s each on 4 vCPUs (Intel Xeon).", "a search for single sites' forms with the learned potential PET-OMat-S 1.0, which only proposes structures, 2 runs (107 atoms): 133 to 168 s each on 4 vCPUs (AMD EPYC, Intel Xeon).", "a r²SCAN relaxation in VASP, 2 runs (107 atoms): 927 to 1,092 s each on 32 vCPUs (AMD EPYC).", "a search for the guest's forms at a vacancy with the learned potential PET-MAD-S 1.6, which only proposes structures, 4 runs (108 atoms): 217 to 410 s each on 8 vCPUs (AMD EPYC).", "a search for the guest's forms at a vacancy with the learned potential PET-OMAD-S 1.0, which only proposes structures, 2 runs (108 atoms): 163 to 237 s each on 8 vCPUs (AMD EPYC)."]}